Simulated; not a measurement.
{"series": "Reactions of MoCp2Cl2 in the gas: exchange at Mo–Cl", "what_changes": "the other molecule", "about": "These values are gathered from the members' own records, and the series may have further members that aren't given here. A pair of members is compared in the methods that have both. The methods disagree on it if two put it in opposite orders, each by more than any stated margin, and it's otherwise too close to tell if one is within that margin. Signs are counted likewise. A percentage is null where the mean size is within the margin. Agreement between methods doesn't show that they're right.", "quantities": [{"quantity": "the reaction's enthalpy at 298 K, in kJ/mol", "methods_and_checks": ["Single points in def2-TZVPD in PySCF, on ωB97X-D3(BJ) structures (or in a few cases ωB97X-V's) that the learned potential OrbMol-v2 proposed, with harmonic thermal terms. Each is one reaction of free molecules in the gas, which was listed by rule, and the pair may react faster in another way. Against measurements on small molecules, ωB97M-V missed three of our five marks. Its reaction enthalpies are off by 7 kJ/mol on average (8%) in 27 cases with no transition metal, which passed, and by 20 (24%) in 14 with one, which missed. Its 16 rates of abstraction are off threefold on average, which passed. Its 12 other rates are off twentyfold, and their changes between like cases by 106%, which missed. The worst are its only two of transition metals: Ti(NMe2)4 with NH3 is ten million times too slow, for no known reason, and Fe(CO)4 with H2, which changes spin, 20,000 times too fast. Its 20 activation energies are off by 7 kJ/mol (42%), which missed. In that order CCSD(T), which lacks that Ti case, is off by 6%, 16%, elevenfold, eightfold and 21%. Four more cases have no calculated rate. Nearly all the rates are of silanes and germanes, and none is of Mo, W, Ru, Rh or Ir, nor of an exchange between centres, a silylation, an addition to an oxo or a transfer of O."], "members": [{"member": "MoCp2Cl2 + Al(CH3)3 → Mo(CH3)Cp2Cl + Al(CH3)2Cl (Cp is cyclopentadienyl, C5H5)", "note": "Its own record has doubts.", "ωB97M-V": -50.1, "PW6B95-D3(BJ)": -48.6, "PBE0-D3(BJ)": -49.3, "r²SCAN-D4": -51.0}, {"member": "MoCp2Cl2 + AlH3 → MoHCp2Cl + AlH2Cl (Cp is cyclopentadienyl, C5H5)", "note": "Its own record has doubts.", "ωB97M-V": -115.9, "PW6B95-D3(BJ)": -112.2, "PBE0-D3(BJ)": -120.4, "r²SCAN-D4": -120.6}, {"member": "MoCp2Cl2 + BH3 → MoHCp2Cl + BH2Cl (Cp is cyclopentadienyl, C5H5)", "ωB97M-V": -51.6, "PW6B95-D3(BJ)": -50.5, "PBE0-D3(BJ)": -60.2, "r²SCAN-D4": -56.6}, {"member": "MoCp2Cl2 + CH3OH → Mo(CH3O)Cp2Cl + HCl (Cp is cyclopentadienyl, C5H5)", "ωB97M-V": 67.4, "PW6B95-D3(BJ)": 66.8, "PBE0-D3(BJ)": 68.1, "r²SCAN-D4": 52.1}, {"member": "MoCp2Cl2 + HCOOH → Mo(HCOO)Cp2Cl + HCl (Cp is cyclopentadienyl, C5H5)", "note": "Its own record has doubts.", "ωB97M-V": 21.7, "PW6B95-D3(BJ)": 24.9, "PBE0-D3(BJ)": 29.0, "r²SCAN-D4": 17.8}, {"member": "MoCp2Cl2 + HI → MoCp2ClI + HCl (Cp is cyclopentadienyl, C5H5)", "note": "Its own record has doubts.", "ωB97M-V": -22.3, "PW6B95-D3(BJ)": -26.0, "PBE0-D3(BJ)": -26.6, "r²SCAN-D4": -15.0}, {"member": "MoCp2Cl2 + N2H4 → Mo(NH2NH)Cp2Cl + HCl (Cp is cyclopentadienyl, C5H5)", "ωB97M-V": 71.5, "PW6B95-D3(BJ)": 72.0, "PBE0-D3(BJ)": 71.4, "r²SCAN-D4": 61.8}, {"member": "MoCp2Cl2 + Si2H6 → Mo(SiH3)Cp2Cl + SiH3Cl (Cp is cyclopentadienyl, C5H5)", "note": "Its own record has doubts.", "ωB97M-V": -80.0, "PW6B95-D3(BJ)": -75.6, "PBE0-D3(BJ)": -74.8, "r²SCAN-D4": -63.8}, {"member": "MoCp2Cl2 + Si2H6 → MoHCp2Cl + SiH3SiH2Cl (Cp is cyclopentadienyl, C5H5)", "ωB97M-V": -38.6, "PW6B95-D3(BJ)": -34.1, "PBE0-D3(BJ)": -43.0, "r²SCAN-D4": -39.1}, {"member": "MoCp2Cl2 + SiH3N(CH3)2 → Mo(N(CH3)2)Cp2Cl + SiH3Cl (Cp is cyclopentadienyl, C5H5)", "note": "Its own record has doubts.", "ωB97M-V": 55.8, "PW6B95-D3(BJ)": 52.5, "PBE0-D3(BJ)": 52.4, "r²SCAN-D4": 45.7}, {"member": "MoCp2Cl2 + SiH4 → Mo(SiH3)Cp2Cl + HCl (Cp is cyclopentadienyl, C5H5)", "ωB97M-V": 12.9, "PW6B95-D3(BJ)": 11.4, "PBE0-D3(BJ)": 3.1, "r²SCAN-D4": 21.7}, {"member": "MoCp2Cl2 + Zn(C2H5)2 → Mo(C2H5)Cp2Cl + Zn(C2H5)Cl (Cp is cyclopentadienyl, C5H5)", "note": "Its own record has doubts.", "ωB97M-V": -55.3, "PW6B95-D3(BJ)": -56.7, "PBE0-D3(BJ)": -56.0, "r²SCAN-D4": -55.5}], "agreement": {"margin": 4.0, "all methods": {"on_each_member's_sign": {"agree": 11, "disagree": 0, "too_close_to_tell": 1}, "on_each_pair's_order": {"agree": 62, "disagree": 1, "too_close_to_tell": 3}}, "PW6B95-D3(BJ) against ωB97M-V": {"on_each_member's_sign": {"agree": 12, "disagree": 0}, "on_each_pair's_order": {"agree": 64, "disagree": 0, "too_close_to_tell": 2}, "mean_difference": 0.7, "mean_absolute_difference_as_percent_of_the_mean_size": 4.6, "mean_absolute_difference_in_changes_between_members_as_percent_of_their_mean_size": 4.8}, "PBE0-D3(BJ) against ωB97M-V": {"on_each_member's_sign": {"agree": 11, "disagree": 0, "too_close_to_tell": 1}, "on_each_pair's_order": {"agree": 63, "disagree": 0, "too_close_to_tell": 3}, "mean_difference": -1.82, "mean_absolute_difference_as_percent_of_the_mean_size": 7.7, "mean_absolute_difference_in_changes_between_members_as_percent_of_their_mean_size": 8.2}, "r²SCAN-D4 against ωB97M-V": {"on_each_member's_sign": {"agree": 12, "disagree": 0}, "on_each_pair's_order": {"agree": 63, "disagree": 0, "too_close_to_tell": 3}, "mean_difference": -1.5, "mean_absolute_difference_as_percent_of_the_mean_size": 12.8, "mean_absolute_difference_in_changes_between_members_as_percent_of_their_mean_size": 14.3}}}, {"quantity": "the enthalpy of the fastest path's highest saddle over the free reactants at 298 K, in kJ/mol", "methods_and_checks": ["Single points in def2-TZVPD in PySCF, on ωB97X-D3(BJ) structures (or in a few cases ωB97X-V's) that the learned potential OrbMol-v2 proposed, with harmonic thermal terms. Each is one reaction of free molecules in the gas, which was listed by rule, and the pair may react faster in another way. Against measurements on small molecules, ωB97M-V missed three of our five marks. Its reaction enthalpies are off by 7 kJ/mol on average (8%) in 27 cases with no transition metal, which passed, and by 20 (24%) in 14 with one, which missed. Its 16 rates of abstraction are off threefold on average, which passed. Its 12 other rates are off twentyfold, and their changes between like cases by 106%, which missed. The worst are its only two of transition metals: Ti(NMe2)4 with NH3 is ten million times too slow, for no known reason, and Fe(CO)4 with H2, which changes spin, 20,000 times too fast. Its 20 activation energies are off by 7 kJ/mol (42%), which missed. In that order CCSD(T), which lacks that Ti case, is off by 6%, 16%, elevenfold, eightfold and 21%. Four more cases have no calculated rate. Nearly all the rates are of silanes and germanes, and none is of Mo, W, Ru, Rh or Ir, nor of an exchange between centres, a silylation, an addition to an oxo or a transfer of O."], "members": [{"member": "MoCp2Cl2 + AlH3 → MoHCp2Cl + AlH2Cl (Cp is cyclopentadienyl, C5H5)", "note": "Its own record has doubts.", "ωB97M-V": 2.7, "PW6B95-D3(BJ)": -6.4, "PBE0-D3(BJ)": -4.1, "r²SCAN-D4": -6.6}, {"member": "MoCp2Cl2 + BH3 → MoHCp2Cl + BH2Cl (Cp is cyclopentadienyl, C5H5)", "ωB97M-V": 44.3, "PW6B95-D3(BJ)": 34.6, "PBE0-D3(BJ)": 31.4, "r²SCAN-D4": 34.1}, {"member": "MoCp2Cl2 + CH3OH → Mo(CH3O)Cp2Cl + HCl (Cp is cyclopentadienyl, C5H5)", "ωB97M-V": 91.3, "PW6B95-D3(BJ)": 89.3, "PBE0-D3(BJ)": 93.8, "r²SCAN-D4": 85.3}, {"member": "MoCp2Cl2 + HCOOH → Mo(HCOO)Cp2Cl + HCl (Cp is cyclopentadienyl, C5H5)", "note": "Its own record has doubts.", "ωB97M-V": 77.3, "PW6B95-D3(BJ)": 79.9, "PBE0-D3(BJ)": 73.0, "r²SCAN-D4": 67.6}, {"member": "MoCp2Cl2 + HI → MoCp2ClI + HCl (Cp is cyclopentadienyl, C5H5)", "note": "Its own record has doubts.", "ωB97M-V": 69.3, "PW6B95-D3(BJ)": 68.0, "PBE0-D3(BJ)": 54.7, "r²SCAN-D4": 55.2}, {"member": "MoCp2Cl2 + N2H4 → Mo(NH2NH)Cp2Cl + HCl (Cp is cyclopentadienyl, C5H5)", "ωB97M-V": 92.7, "PW6B95-D3(BJ)": 87.7, "PBE0-D3(BJ)": 95.2, "r²SCAN-D4": 88.3}, {"member": "MoCp2Cl2 + Si2H6 → MoHCp2Cl + SiH3SiH2Cl (Cp is cyclopentadienyl, C5H5)", "ωB97M-V": 123.8, "PW6B95-D3(BJ)": 115.4, "PBE0-D3(BJ)": 125.5, "r²SCAN-D4": 128.0}, {"member": "MoCp2Cl2 + SiH3N(CH3)2 → Mo(N(CH3)2)Cp2Cl + SiH3Cl (Cp is cyclopentadienyl, C5H5)", "note": "Its own record has doubts.", "ωB97M-V": 135.6, "PW6B95-D3(BJ)": 129.5, "PBE0-D3(BJ)": 140.4, "r²SCAN-D4": 137.3}], "agreement": {"margin": 4.0, "all methods": {"on_each_member's_sign": {"agree": 7, "disagree": 0, "too_close_to_tell": 1}, "on_each_pair's_order": {"agree": 27, "disagree": 0, "too_close_to_tell": 1}}, "PW6B95-D3(BJ) against ωB97M-V": {"on_each_member's_sign": {"agree": 7, "disagree": 0, "too_close_to_tell": 1}, "on_each_pair's_order": {"agree": 27, "disagree": 0, "too_close_to_tell": 1}, "mean_difference": -4.87, "mean_absolute_difference_as_percent_of_the_mean_size": 6.9, "mean_absolute_difference_in_changes_between_members_as_percent_of_their_mean_size": 10.3}, "PBE0-D3(BJ) against ωB97M-V": {"on_each_member's_sign": {"agree": 7, "disagree": 0, "too_close_to_tell": 1}, "on_each_pair's_order": {"agree": 27, "disagree": 0, "too_close_to_tell": 1}, "mean_difference": -3.39, "mean_absolute_difference_as_percent_of_the_mean_size": 7.9, "mean_absolute_difference_in_changes_between_members_as_percent_of_their_mean_size": 17.5}, "r²SCAN-D4 against ωB97M-V": {"on_each_member's_sign": {"agree": 7, "disagree": 0, "too_close_to_tell": 1}, "on_each_pair's_order": {"agree": 27, "disagree": 0, "too_close_to_tell": 1}, "mean_difference": -5.97, "mean_absolute_difference_as_percent_of_the_mean_size": 9.4, "mean_absolute_difference_in_changes_between_members_as_percent_of_their_mean_size": 14.6}}}]}